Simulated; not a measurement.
{"material": "Fddd Ag₂SeO₄(001) on R-3 Ba₂BiSbO₆(10-11)", "family": "junctions of semiconductors and insulators", "design": {"substrate": "Ba2BiSbO6", "film": "Ag2SeO4", "fit": 1}, "method": "One abrupt interface between two stoichiometric slabs in vacuum, at 0 K, with the film strained to the substrate. Indices are on the axes of each space group's standard setting. Each crystal was relaxed beforehand in r²SCAN+rVV10 in VASP. The learned potential PET-MAD ranked its faces and endings, and with D3 chose the arrangement, and but for magnetic metals and some other magnets set the film's thinning and inner displacements and each slab's far face, which DFT holds as they are. r²SCAN+rVV10 in our DFT code (PAW, 480 eV, dipole correction) relaxed up to 6 Å on each side of the interface, and the same atoms of each slab alone, for up to three pairs of endings. The values are those of the pair with the highest work of separation less the cost of its two cuts, which is the potential's less what the bare slabs gain in DFT. Band edges are those of the unstrained bulk crystals in HSE06, plus any spin–orbit shift from r²SCAN in VASP, lined up by the atoms' potentials in each slab's middle, and followed to the interface along any field there.", "check_against_measurements": {"summary": "The valence offsets were compared with published measurements on 103 pairs, whatever face was measured, and the conduction offsets on 40, many of them derived from measured gaps. They were 0.91 and 0.93 eV off (root mean square). Half of the valence offsets were within 0.38 eV, but 19 missed by over 1 eV, and the worst by 3.9 eV. Sorted afterwards, those with a face that is said to be made neutral by a partly filled plane, or with a warning of a field, did no better than predicting no change, and those with a gap of over 6 eV were about 1.2 eV off. The work and the dipole are unchecked. About a fifth of the library was added after this comparison: most of its magnets, ordered alloys and semimetals, every crystal of over 24 atoms, and those with Pr, Nd or a noble gas.", "properties": {"valence offset": {"bar": "missed, with a mean error in a change of 0.92 eV, against a bar of 0.35 and 1.76 for predicting no change", "least_change_taken_as_resolved": "0.95 eV"}, "conduction offset": {"bar": "missed, with a mean error in a change of 0.70 eV, against a bar of 0.35 and 1.42 for predicting no change", "least_change_taken_as_resolved": "0.95 eV"}}}, "warnings": ["Nothing tests how far the two crystals would react in time, or whether this interface could be grown. Other faces, endings or oxygen contents can give very different values."], "caution": "Some of these results are doubtful; see the notes after them.", "substrate": {"formula": "Ba2BiSbO6", "space_group": "R-3", "lattice_lengths_A": [6.066, 6.066, 14.669], "face": "(10-11)", "cells_in_the_ending": 2, "outer_planes_before_relaxing": "Bi, Ba₂O₄ at 1.2 Å, O₂ at 1.6 Å, Sb₂ at 2.5 Å", "on_the_relaxed_bare_face": "each element's outermost atom lies at a depth of 0.0 Å for Bi, 0.7 Å for O, 1.0 Å for Ba and 2.2 Å for Sb", "hse06_gap_eV": 2.7, "r2scan_rvv10_gap_without_spin_orbit_coupling_eV": 2.34, "spin_orbit_coupling_included": true, "bare_ionisation_energy_eV": 3.94, "bare_electron_affinity_eV": 1.24}, "film": {"formula": "Ag2SeO4", "space_group": "Fddd", "lattice_lengths_A": [5.957, 10.39, 12.924], "face": "(001)", "cells_in_the_ending": 1, "outer_planes_before_relaxing": "O₂, Ag₂Se at 1.0 Å, O₂ at 1.9 Å", "on_the_relaxed_bare_face": "each element's outermost atom lies at a depth of 0.0 Å for O, 0.9 Å for Se and 1.0 Å for Ag", "note": "The lattice lengths are the unstrained crystal's, and the bare levels the strained film's.", "hse06_gap_eV": 2.03, "r2scan_rvv10_gap_without_spin_orbit_coupling_eV": 0.72, "spin_orbit_coupling_included": true, "bare_ionisation_energy_eV": 7.2, "bare_electron_affinity_eV": 5.16}, "fit": "2 cells of Ag₂SeO₄(001) on 2 of Ba₂BiSbO₆(10-11), with [100] along [1-10-1], in 63.0 Å² and 178 atoms; the film is strained by +1.4% and +0.4% in the plane and −0.3% along its normal", "values": {"valence_offset_eV": -0.81, "conduction_offset_eV": -1.48, "work_of_separation_J_per_m2": 0.93, "shortest_distance_across_A": 2.19, "interface_dipole_eV": 2.45, "alignment": "staggered (type II), with the lower conduction edge in Ag₂SeO₄ and the higher valence edge in Ba₂BiSbO₆"}, "standard_errors": {}, "definitions": {"valence_offset_eV": "The film's valence edge less the substrate's.", "conduction_offset_eV": "The film's conduction edge less the substrate's.", "work_of_separation_J_per_m2": "The energy to part the interface into two relaxed slabs, with the film still strained.", "shortest_distance_across_A": "The shortest distance between an atom of the substrate and one of the film.", "interface_dipole_eV": "How far joining raises the film's levels against the substrate's, from where a common vacuum level puts them."}, "search": ["the learned potential PET-MAD, with D3's dispersion, relaxed 32 placings, and has a work of separation of 0.92 J/m² for this one", "Ba₂BiSbO₆(10-11) is made neutral by a partly filled outer plane, and ends, before relaxing and in 2 cells of its face, in Bi, Ba₂O₄ at 1.2 Å, O₂ at 1.6 Å, Sb₂ at 2.5 Å", "Ag₂SeO₄ ends, before relaxing and in one cell of its face, in O₂, Ag₂Se at 1.0 Å, O₂ at 1.9 Å"], "other_endings": [], "bonding": "shortest distance across 2.19 Å (Ag–O, the film's atom first); contacts within 1.17 times their covalent radii and 0.7 Å of both atoms' shortest: Ag–O 3.2 per nm² at 2.19–2.28 Å, O–Ba 6.3 per nm² at 2.81–2.89 Å, Se–Ba 3.2 per nm² at 3.47–3.48 Å", "structure": {"cell_A": [[6.014, 0.0, 0.0], [-0.103, 10.476, 0.0], [0.0, 0.0, 56.0]], "symbols": "Bi O O Ba Ba O O O O Sb Sb O O O O Ba Ba O O Bi Bi O O Ba Ba O O O O Sb Sb O O O O Ba Ba O O Bi Bi O O Ba Ba O O O O Sb Sb O O O O Ba Ba O O Bi Bi O O Ba Ba O O O O Sb Sb O O O O Ba Ba O O Bi O O Ag Ag Se O O O O Ag Ag Se O O O O Ag Ag Se O O O O Ag Ag Se O O O O Ag Ag Se O O O O Ag Ag Se O O O O Ag Ag Se O O O O Ag Ag Se O O O O Ag Ag Se O O O O Ag Ag Se O O O O Ag Ag Se O O O O Ag Ag Se O O O O Ag Ag Se O O O O Ag Ag Se O O", "substrate_atoms": 80, "positions_from_the_learned_potential_A": [[5.88, 6.92, 7.0], [5.77, 5.0, 7.71], [2.93, 10.01, 7.84], [2.81, 4.64, 8.02], [5.66, 0.25, 8.04], [4.38, 2.53, 8.28], [1.58, 7.28, 8.12], [1.23, 2.55, 8.26], [4.52, 7.66, 8.36], [5.82, 3.44, 9.21], [2.8, 8.64, 9.16], [4.43, 4.51, 10.18], [1.17, 9.49, 9.99], [1.17, 4.5, 10.23], [4.04, 9.7, 10.37], [2.78, 1.59, 10.26], [5.88, 6.92, 10.56], [5.83, 2.01, 10.62], [2.82, 7.25, 10.57], [2.87, 5.17, 11.69], [5.78, 10.43, 11.68], [2.9, 3.14, 12.79], [5.86, 8.38, 12.79], [5.88, 3.43, 12.93], [2.82, 8.67, 12.93], [1.65, 0.63, 13.04], [4.6, 5.87, 13.04], [4.45, 0.82, 13.26], [1.39, 6.06, 13.26], [2.9, 1.7, 14.17], [5.86, 6.93, 14.17], [1.36, 2.57, 15.08], [4.31, 7.81, 15.08], [4.16, 2.76, 15.3], [1.1, 8.0, 15.3], [5.84, 10.44, 15.4], [2.89, 5.2, 15.4], [2.91, 0.25, 15.55], [5.86, 5.49, 15.55], [5.91, 3.45, 16.64], [2.85, 8.69, 16.64], [5.96, 1.42, 17.73], [2.9, 6.65, 17.73], [2.92, 1.71, 17.88], [5.88, 6.94, 17.88], [4.6, 9.38, 17.98], [1.65, 4.14, 17.98], [1.39, 9.57, 18.2], [4.45, 4.33, 18.2], [5.86, 10.45, 19.11], [2.9, 5.21, 19.11], [4.42, 0.85, 20.02], [1.36, 6.08, 20.02], [1.21, 1.04, 20.24], [4.16, 6.28, 20.24], [2.89, 8.71, 20.35], [5.95, 3.47, 20.35], [5.86, 9.0, 20.49], [2.91, 3.76, 20.49], [2.94, 1.72, 21.61], [5.9, 6.97, 21.58], [2.91, 10.17, 22.66], [5.77, 4.9, 22.69], [5.95, 0.02, 23.0], [2.92, 5.21, 22.78], [1.65, 7.61, 22.92], [4.63, 2.39, 23.1], [4.38, 7.79, 23.06], [1.42, 2.64, 23.11], [2.89, 8.7, 24.03], [5.93, 3.54, 24.11], [1.39, 9.53, 24.92], [4.26, 4.42, 25.02], [4.22, 9.63, 25.14], [1.24, 4.82, 25.01], [-0.07, 7.33, 25.23], [2.86, 1.49, 25.22], [2.98, 7.13, 25.46], [0.12, 2.23, 25.53], [2.87, 5.24, 26.38], [1.75, 7.86, 49.0], [0.69, 0.58, 48.99], [5.78, 8.75, 48.02], [2.59, 10.2, 48.02], [5.76, 1.61, 48.11], [4.78, 0.62, 47.16], [3.68, 7.83, 47.17], [2.19, 0.01, 45.71], [0.25, 8.45, 45.7], [4.13, 7.57, 44.85], [4.32, 0.89, 44.84], [1.17, 9.47, 44.77], [2.13, 8.51, 43.83], [0.21, 10.43, 43.83], [4.75, 7.81, 42.53], [3.71, 0.65, 42.53], [2.69, 8.74, 41.57], [5.66, 10.19, 41.57], [2.75, 1.61, 41.57], [1.8, 0.64, 40.61], [0.64, 7.82, 40.61], [5.12, 10.44, 39.31], [3.23, 8.5, 39.31], [1.17, 7.57, 38.35], [1.26, 0.89, 38.35], [4.17, 9.47, 38.35], [5.14, 8.51, 37.39], [3.21, 10.43, 37.39], [1.74, 7.81, 36.09], [0.71, 0.65, 36.09], [5.7, 8.74, 35.13], [2.66, 10.19, 35.13], [5.76, 1.61, 35.13], [4.81, 0.64, 34.17], [3.65, 7.82, 34.17], [2.11, 10.44, 32.87], [0.22, 8.5, 32.87], [4.22, 7.62, 31.81], [4.31, 0.85, 31.89], [1.21, 9.43, 31.9], [2.17, 8.46, 30.99], [0.25, 10.38, 30.93], [4.14, 7.68, 29.05], [4.17, 0.76, 29.48], [3.43, 8.97, 27.23], [5.91, 10.19, 28.52], [2.96, 1.53, 28.68], [2.13, 0.43, 27.74], [0.55, 7.97, 27.89], [4.81, 2.63, 49.0], [3.64, 5.82, 48.99], [2.83, 3.51, 48.02], [5.64, 4.96, 48.02], [2.7, 6.85, 48.11], [1.72, 5.86, 47.16], [0.73, 2.6, 47.17], [5.14, 5.25, 45.71], [3.3, 3.21, 45.7], [1.17, 2.33, 44.85], [1.26, 6.13, 44.84], [4.23, 4.23, 44.77], [5.19, 3.27, 43.83], [3.27, 5.19, 43.83], [1.79, 2.57, 42.53], [0.65, 5.89, 42.53], [5.75, 3.5, 41.57], [2.71, 4.95, 41.57], [5.71, 6.85, 41.57], [4.76, 5.88, 40.61], [3.7, 2.58, 40.61], [2.17, 5.2, 39.31], [0.27, 3.26, 39.31], [4.23, 2.34, 38.35], [4.22, 6.12, 38.35], [1.22, 4.23, 38.35], [2.18, 3.27, 37.39], [0.26, 5.19, 37.39], [4.8, 2.57, 36.09], [3.66, 5.89, 36.09], [2.74, 3.5, 35.13], [5.71, 4.95, 35.13], [2.7, 6.85, 35.13], [1.75, 5.88, 34.17], [0.69, 2.58, 34.17], [5.17, 5.2, 32.87], [3.28, 3.26, 32.87], [1.19, 2.21, 32.0], [1.31, 6.23, 32.01], [4.23, 4.23, 31.9], [5.18, 3.25, 30.95], [3.28, 5.19, 30.94], [1.89, 2.22, 29.74], [0.19, 6.2, 29.97], [5.92, 3.29, 27.45], [1.26, 4.29, 29.74], [5.52, 6.91, 28.64], [5.25, 5.7, 27.51], [3.54, 2.69, 27.65]], "relaxed_positions_A": [[5.88, 6.92, 7.0], [5.77, 5.0, 7.71], [2.93, 10.01, 7.84], [2.81, 4.64, 8.02], [5.66, 0.25, 8.04], [4.38, 2.53, 8.28], [1.58, 7.28, 8.12], [1.23, 2.55, 8.26], [4.52, 7.66, 8.36], [5.82, 3.44, 9.21], [2.8, 8.64, 9.16], [4.43, 4.51, 10.18], [1.17, 9.49, 9.99], [1.17, 4.5, 10.23], [4.04, 9.7, 10.37], [2.78, 1.59, 10.26], [5.88, 6.92, 10.56], [5.83, 2.01, 10.62], [2.82, 7.25, 10.57], [2.87, 5.17, 11.69], [5.78, 10.43, 11.68], [2.9, 3.14, 12.79], [5.86, 8.38, 12.79], [5.88, 3.43, 12.93], [2.82, 8.67, 12.93], [1.65, 0.63, 13.04], [4.6, 5.87, 13.04], [4.45, 0.82, 13.26], [1.39, 6.06, 13.26], [2.9, 1.7, 14.17], [5.86, 6.93, 14.17], [1.36, 2.57, 15.08], [4.31, 7.81, 15.08], [4.16, 2.76, 15.3], [1.1, 8.0, 15.3], [5.84, 10.44, 15.4], [2.89, 5.2, 15.4], [2.91, 0.25, 15.55], [5.86, 5.49, 15.55], [5.91, 3.45, 16.64], [2.85, 8.69, 16.64], [5.96, 1.42, 17.73], [2.9, 6.65, 17.73], [2.92, 1.71, 17.88], [5.88, 6.94, 17.88], [4.6, 9.38, 17.98], [1.65, 4.14, 17.98], [1.39, 9.57, 18.2], [4.45, 4.33, 18.2], [5.86, 10.45, 19.11], [2.9, 5.21, 19.11], [4.42, 0.85, 20.02], [1.36, 6.08, 20.02], [1.21, 1.04, 20.24], [4.16, 6.28, 20.24], [2.89, 8.71, 20.35], [5.95, 3.47, 20.35], [5.86, 9.0, 20.49], [2.91, 3.76, 20.49], [2.94, 1.72, 21.58], [5.89, 6.98, 21.56], [2.88, 10.2, 22.7], [5.75, 4.92, 22.72], [5.96, 0.0, 23.01], [2.91, 5.22, 22.77], [1.63, 7.63, 22.91], [4.62, 2.39, 23.09], [4.38, 7.83, 23.03], [1.42, 2.66, 23.09], [2.88, 8.69, 24.03], [5.93, 3.52, 24.1], [1.4, 9.5, 24.96], [4.24, 4.38, 25.05], [4.22, 9.61, 25.14], [1.24, 4.79, 25.03], [-0.07, 7.3, 25.2], [2.87, 1.49, 25.19], [2.99, 7.09, 25.43], [0.12, 2.2, 25.51], [2.86, 5.23, 26.37], [1.74, 7.86, 48.94], [0.68, 0.58, 48.93], [5.77, 8.75, 47.96], [2.58, 10.19, 47.95], [5.75, 1.61, 48.04], [4.77, 0.62, 47.1], [3.67, 7.83, 47.11], [2.18, 0.01, 45.65], [0.24, 8.45, 45.64], [4.12, 7.57, 44.78], [4.31, 0.89, 44.78], [1.16, 9.47, 44.71], [2.12, 8.51, 43.77], [0.2, 10.43, 43.77], [4.74, 7.81, 42.47], [3.7, 0.65, 42.47], [2.68, 8.74, 41.51], [5.65, 10.19, 41.51], [2.74, 1.61, 41.51], [1.79, 0.64, 40.55], [0.63, 7.82, 40.55], [5.11, 10.44, 39.25], [3.22, 8.5, 39.25], [1.16, 7.57, 38.29], [1.25, 0.88, 38.29], [4.16, 9.47, 38.29], [5.13, 8.51, 37.33], [3.2, 10.43, 37.33], [1.73, 7.81, 36.03], [0.7, 0.65, 36.03], [5.69, 8.74, 35.07], [2.65, 10.19, 35.07], [5.75, 1.61, 35.07], [4.8, 0.64, 34.11], [3.64, 7.82, 34.11], [2.1, 10.44, 32.81], [0.21, 8.5, 32.8], [4.24, 7.6, 31.73], [4.32, 0.86, 31.83], [1.2, 9.42, 31.84], [2.18, 8.44, 30.96], [0.27, 10.36, 30.85], [4.13, 7.71, 29.04], [4.14, 0.74, 29.47], [3.45, 8.99, 27.19], [5.86, 10.25, 28.38], [2.95, 1.53, 28.67], [2.11, 0.45, 27.73], [0.55, 7.98, 27.89], [4.8, 2.63, 48.94], [3.64, 5.82, 48.93], [2.82, 3.51, 47.96], [5.63, 4.96, 47.95], [2.69, 6.84, 48.04], [1.71, 5.86, 47.1], [0.72, 2.6, 47.11], [5.13, 5.25, 45.65], [3.29, 3.21, 45.64], [1.16, 2.33, 44.78], [1.25, 6.13, 44.78], [4.22, 4.23, 44.71], [5.18, 3.27, 43.77], [3.26, 5.19, 43.77], [1.78, 2.57, 42.47], [0.64, 5.89, 42.47], [5.74, 3.5, 41.51], [2.7, 4.95, 41.51], [5.7, 6.85, 41.51], [4.75, 5.88, 40.55], [3.69, 2.58, 40.55], [2.16, 5.2, 39.25], [0.26, 3.26, 39.25], [4.22, 2.34, 38.29], [4.21, 6.12, 38.29], [1.21, 4.23, 38.29], [2.17, 3.27, 37.33], [0.25, 5.19, 37.33], [4.79, 2.57, 36.03], [3.65, 5.89, 36.03], [2.73, 3.5, 35.07], [5.7, 4.95, 35.07], [2.69, 6.85, 35.07], [1.74, 5.88, 34.11], [0.68, 2.58, 34.11], [5.16, 5.2, 32.81], [3.27, 3.26, 32.8], [1.16, 2.18, 31.94], [1.35, 6.23, 31.95], [4.22, 4.22, 31.85], [5.17, 3.24, 30.91], [3.28, 5.18, 30.88], [1.91, 2.26, 29.73], [0.16, 6.22, 29.96], [5.89, 3.35, 27.36], [1.19, 4.3, 29.71], [5.52, 6.93, 28.62], [5.24, 5.71, 27.51], [3.56, 2.68, 27.64]], "largest_force_eV_per_A": 0.074}, "notes_on_the_results": {"known_limit": "Our DFT code often warns that a k-mesh, which is shifted off Γ, lacks the crystal's symmetry. For 107 bulk crystals with that warning, the HSE06 gaps were within 0.1 eV of VASP's. Its effect on the slabs is untested. Ba₂BiSbO₆'s gap here, which adds spin–orbit shifts from r²SCAN in VASP to HSE06's edges at a set of k-points, is probably wider than HSE06's own. ", "warnings": ["Ba₂BiSbO₆'s bare levels, and so the dipole, are those of its partly filled plane, and may be far from a real surface's. So may the line-up, where the crystals hardly bond.", "The joined cell has rearranged, moving an atom of Ag in Ag₂SeO₄ by 2.0 Å, and another search could end elsewhere."]}, "run_times": ["structure search with the learned potential PET-MAD and D3 (178 atoms): 599 s on 16 vCPUs (AMD EPYC).", "r²SCAN+rVV10 potentials and edges of a bulk crystal in our DFT code, 2 runs (10 to 14 atoms): 5 to 7 s each on 16 vCPUs (AMD EPYC).", "HSE06 band edges of a bulk crystal in our DFT code, 2 runs (10 to 14 atoms): 11 to 20 s each on 16 vCPUs (AMD EPYC, Intel Xeon).", "r²SCAN+rVV10 relaxation of a slab in our DFT code, 3 runs (80 to 178 atoms): 77 to 2,080 s each on 16 vCPUs (AMD EPYC, Intel Xeon).", "r²SCAN+rVV10 single point of a slab in our DFT code, 3 runs (80 to 178 atoms): 46 to 295 s each on 16 vCPUs (AMD EPYC, Intel Xeon)."]}